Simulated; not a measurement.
{"formula": "Ba7Nb(BO3)6", "space_group": "R-3", "property": "effective masses", "method": {"name": "r²SCAN without spin–orbit coupling or phonons, as the bare bands' conductivity masses, averaged over each edge's carriers at 300 K", "program": "The DFT code and BoltzTraP2 26.3.1", "known_error": "We have no test on magnets or on bands as narrow as its electrons' and holes', whose masses depend strongly on the functional, and whose real carriers often hop as small polarons."}, "notes": ["A carrier's mass is the harmonic mean over directions.", "The distance to the next band is the least at one k-point, among the states within 0.1 eV of the edge.", "A density-of-states mass is that of one band with both spins which would hold as many carriers.", "The moments are held in their order, which a real crystal may have lost at 300 K. Another order, even of nearly the same energy, can halve or double a heavy mass.", "Values are capped at 50 mₑ. A heavier mass is only rough, and the interpolation's noise can make it far too light.", "Coordinates of k are in the reciprocal axes of the conventional cell.", "The remaining notes are on the crystal's structure and ground state.", "r²SCAN can choose the wrong magnetic order, or give one to a crystal that really has none."], "caution": "Some of these results are doubtful; see the notes after them.", "structure": {"cell": {"a": 13.136, "c": 9.599}, "sites": [["Ba", "3a", 0, 0, 0], ["Ba", "18f", 0.0384, 0.4677, 0.3057], ["Nb", "3b", 0, 0, 0.5], ["B", "18f", 0.0582, 0.1936, 0.2513], ["O", "18f", -0.0043, 0.7468, 0.7949], ["O", "18f", 0.0377, 0.1502, 0.3899], ["O", "18f", 0.0417, 0.8656, 0.1717]], "relaxed_in": "r²SCAN", "starting_structure": "a guess, made by putting other elements into another crystal's structure, and relaxing or resizing it with learned potentials"}, "values": {"electron_mass_mₑ": "over 50", "electron_masses_by_direction_mₑ": {"in the ab plane": "over 50", "along c": "over 50"}, "electron_density_of_states_mass_mₑ": 17, "effective_density_of_conduction_states_at_300_K_per_cm3": 1.8e+21, "conduction_bottom_at": "zone-boundary point k = (0.5, 0.5, 0)", "distance_to_the_next_conduction_band_of_its_spin_eV": 0.0, "distance_to_the_conduction_bottom_of_the_other_spin_eV": 0.39, "hole_mass_mₑ": "over 50", "hole_masses_by_direction_mₑ": {"in the ab plane": "over 50", "along c": "over 50"}, "hole_density_of_states_mass_mₑ": 15, "effective_density_of_valence_states_at_300_K_per_cm3": 1.4e+21, "valence_top_at": "near k = (0, 0, 0.68)", "distance_to_the_next_valence_band_of_its_spin_eV": 2.61, "distance_to_the_valence_top_of_the_other_spin_eV": 2.62}, "ground_state": {"method": "r²SCAN", "program": "dft", "energy_above_hull_meV_per_atom": 9, "magnetic_order": "ferromagnetic", "kind_of_order_is_decided_in_this_method": false}, "notes_on_the_results": {"notes": ["Electrons, whose edge lies at the zone-boundary point k = (0.5, 0.5, 0): 64 mₑ in the ab plane and 82 along c, with a harmonic mean of 69. Their density-of-states mass, that of one band with both spins which would hold as many carriers as all their valleys do, is 17.5 mₑ. At the edge's own wavevector, the next band of its spin lies 0.03 eV higher. Among the states within 0.1 eV of the edge, that vertical distance falls to zero. The other spin's edge lies about 0.39 eV higher.", "The valence band comes within 0.02 eV of its top at the zone-boundary point k = (0.5, 0.5, 0) too.", "Holes, whose edge lies at a point near k = (0, 0, 0.68): 340 mₑ in the ab plane and 150 along c, with a harmonic mean of 240. Their band comes within 0.02 eV of that edge at the zone-boundary point k = (0.5, 0.5, 0), where the gap counts as direct. Their density-of-states mass, that of one band with both spins which would hold as many carriers as all their valleys do, is 14.9 mₑ. At the edge's own wavevector, the next band of its spin lies 2.77 eV lower. Among the states within 0.1 eV of the edge, that vertical distance falls to about 2.61 eV. The other spin's edge lies about 2.62 eV lower.", "The gap of these bands, 0.87 eV, is well under HSE06's, 2.19, so their edges may be other states than the real ones, or have other shapes.", "The remaining notes are on the crystal's structure and ground state.", "The magnetic order is undecided, since the lowest states are too close to rank with confidence. The spins lie 8.2 Å or more apart and hardly couple, so they would be paramagnetic at all but the lowest temperatures.", "Without a U, the gap in r²SCAN of a compound with moments on an open d shell can be several times too narrow."]}, "run_times": {"this_property": ["r²SCAN single point with band energies, 5 runs (32 atoms, 128 k-points, spin-polarised): from 23 s (bands at 1 k-point) to 2.0 min (bands at 320 k-points) on 16 vCPUs (AMD EPYC), summing to 5.5 min.", "BoltzTraP2, band interpolation and Boltzmann transport (32 atoms, 5 bands, 23 irreducible k-points): 5 s on 4 vCPUs (AMD EPYC).", "Together these used 88 vCPU-minutes."]}}